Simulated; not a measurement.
{"formula": "La3In4Si", "space_group": "I4/mcm", "property": "Bader charges", "method": {"name": "r²SCAN, with Bader's analysis of the density", "program": "our DFT code", "known_error": "In our tests on over 100 crystals, our DFT code's and VASP's mean charges of an element differed by 0.01 e in the median, and by about 0.3 e at most, in perchlorates, where our DFT code's match a calculation with all the electrons."}, "notes": ["A Bader charge is not an oxidation state: in a salt it's usually smaller, and in an alloy it also counts how the atoms share the space.", "Our own script averages the atoms' charges, and gives any maximum of the density on a bond between two like atoms of a non-metal or metalloid to those atoms.", "Electrons between the atoms, as in an electride, count as an atom's unless the density has a maximum there."], "structure": {"cell": {"a": 8.668, "c": 12.142}, "sites": [["La", "4a", 0, 0, 0.25], ["La", "8h", 0.1665, 0.6665, 0], ["In", "16l", 0.1422, 0.6422, 0.3152], ["Si", "4c", 0, 0, 0]], "relaxed_in": "r²SCAN", "starting_structure": "a guess, made by putting other elements into another crystal's structure, and relaxing or resizing it with learned potentials"}, "values": {"mean_charges_e": {"La": 1.38, "In": -0.69, "Si": -1.4}, "mean_basin_volumes_Å3": {"La": 24.8, "In": 30.3, "Si": 32.7}}, "ground_state": {"method": "r²SCAN", "program": "our DFT code", "energy_above_hull_meV_per_atom": 40, "magnetic_order": "none"}, "run_times": {"this_property": ["Our DFT code, r²SCAN single point with Bader charges (16 atoms, 192 k-points): 29 s on 4 vCPUs (AMD EPYC)."]}}